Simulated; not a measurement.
{"property": "local vibrational modes of a defect", "host": "wurtzite ZnO", "formula": "ZnO", "defect": "Ag on a site of Zn paired with Al on a site of Zn", "symbol": "Ag_Zn–Al_Zn", "charge": "+1", "space_group_of_the_host": "P6_3mc", "series": ["Local modes of Al on a site of Zn paired with another defect, in wurtzite ZnO", "Local modes of Ag_Zn–Al_Zn in wurtzite ZnO, by charge", "Local modes of Ag_Zn–Al_Zn(+1) across hosts"], "method": "Every value is calculated by DFT, and not measured, in the plane-wave PAW program VASP 6.6.1, and is in the meta-GGA r²SCAN unless it's under another method's name. The cell has 72 sites, on the lattice of r²SCAN in our DFT code, with one mean-value k-point, a cutoff of 500 eV and the PAW files Ag_sv_GW, Al, O_GW_new and Zn_GW. Its charge has a uniform background, and its forces no correction for that. Each run began with a rough one in PBEsol, from neutral atoms, whose mismatch in charge can set off a BRMIX warning there. The form and spin that it starts from were the lowest at this charge in HSE06, in a search of many sites, shapes and spins in our DFT code, on an earlier build, in which this charge is stable for some Fermi levels. That leaves out states whose carrier spreads into the host's bands. Such a search misses a lower form in about 4% of cases. r²SCAN relaxed that start, and moved the light atom (Al#1) by ±0.02 Å along three axes. The other force constants began as the perfect supercell's in r²SCAN, with guessed springs for new bonds. Those that a local mode needs were then calculated, by further moves along it, until at least 95% of it lay along calculated moves. That analysis is by our own code. To compare methods, the screened hybrid HSE06 and the GGAs PBEsol and RPBE were each set to relax the defect in that cell, and to move it there along the highest of those modes, up to three (only the highest of a degenerate set), allowing for a small change in their shape. All keep that one lattice. Each method's own would change its values. There is no dispersion term, spin–orbit coupling, temperature or zero-point expansion of the lattice.", "lab_check": "For modes of heavier atoms, r²SCAN passed a check against 45 measured lines in semiconductors, with none in an oxide. It found no mode for one. Its harmonic values of the rest were 2.0% off on average and 9% at worst, and its changes between defects in one host were 8% off, with the right sign in 269 of the 270 that were over 3%. HSE06 was about 2% off, and PBEsol and RPBE 3 to 4% too low. Over both H and heavier atoms, 45 isotope shifts were 4.6% off. Most of the measured lines were read in abstracts, reviews and tables, and no mode in a gap of the host's bands was among them.", "known_error": "In 95 defects in oxides, nitrides and other crystals with wide gaps, a cell of about twice this size changed local modes by 0.5% on average and 2.6% at most, but for one that relaxed otherwise. A 2×2×2 k-mesh changed those of about 120 defects by 0.2% on average and 3% at most. Harder PAW files at 950 eV changed 115 defects' modes by 0.5% on average and 7% at most. Moving every atom changed three defects' by at most 0.2%. A mode near a band's edge can count as local in one cell and not in another, and one can be missed if it's weakly localised, above all in a gap, or if it lies mostly on a displaced neighbour. Under 1,000 cm⁻¹ HSE06's values, which come from its forces, are now and then rough. ", "definitions": "A local mode here lies outside the perfect crystal's phonon bands (over 1% above their top, or in a gap and 2.5% clear of them), and has at least 30% of its kinetic energy on the light atoms and their neighbours. The defect's other atoms may have modes of their own, which are given apart, and only where they were calculated and lie over 2% above the bands. The point group is that of the atoms within about 3 Å of the defect, to 0.05 Å. Modes that it makes degenerate are given as one, at their mean, since the cell's shape and its k-points can split them, and can lower the point group too. Wavenumbers are harmonic unless they're called anharmonic, and are for each element's commonest isotope. Whether a mode shows in infrared absorption or Raman scattering isn't calculated. A light atom's force constants and own wavenumbers are with every other atom held, along its three principal axes, and aren't lines of a spectrum. Its quartiles are those of the wavenumbers among which its kinetic energy along that axis is shared once all atoms move. Inside the host's bands these are rough, since they rest mostly on the perfect crystal's force constants, and are no sharp lines. A small v is a vacancy.", "structure_in_r²SCAN": {"shape": "One Ag lies on a 4-fold site of Zn, with 4 O at 2.15 to 2.35 Å. One Al lies on a 4-fold site of Zn, with 4 O at 1.76 to 1.80 Å. Those two atoms are 3.37 Å apart.", "point_group": "C1", "atoms_Å": {"Al#1": "0.000 0.000 0.000", "O#2": "-1.356 -0.920 -0.629", "O#3": "1.490 -0.818 -0.560", "O#4": "-0.031 0.011 1.796", "O#5": "-0.038 1.706 -0.558", "Ag#6": "-3.365 0.059 0.102", "Zn#7": "-1.634 -2.783 -0.003", "Zn#8": "1.593 -0.914 2.607", "O#9": "-3.259 -0.011 2.294", "Zn#10": "3.205 0.071 0.015", "O#11": "-3.301 2.031 -0.757", "O#12": "-5.073 -0.969 -0.710"}, "largest_force_left_eV/Å": 0.008}, "electrons_in_r²SCAN": {"net_spin_μB": 1, "moments_in_the_atoms'_spheres_μB": {"Ag#6": 0.3, "O#9": 0.05, "O#11": 0.19, "O#12": 0.18}, "least_gap_within_one_spin_at_the_k_point_eV": 0.34, "energies_of_other_net_spins_above_it_unrelaxed_eV": {"3 μB": 2.25}}, "top_of_the_host's_phonon_bands_in_r²SCAN": "584 cm⁻¹, from the force constants of a perfect cell of 140 sites. Those lack the long-range field of the longest longitudinal optical waves, which may lie higher, or in a gap. Without that field a gap among the optical bands can also close, and a mode in it then isn't listed.", "local_modes": [{"r²SCAN_wavenumber_cm⁻¹": 751, "degeneracy": 1, "lies": "29% above the host's phonon bands", "motion": "It mainly stretches O#2–Al#1.", "shares_of_its_kinetic_energy": {"O#2": 0.61, "Al#1": 0.36}, "moves_for_a_longest_of_1": {"Al#1": "0.44 0.34 0.22", "O#2": "-0.73 -0.57 -0.38", "O#4": "-0.02 -0.02 -0.07", "O#5": "-0.02 -0.10 0.02"}, "changes_of_bonds_with_those_moves": {"Al#1–O#2": 1.59, "Al#1–O#3": -0.17, "Al#1–O#5": -0.35, "Al#1–O#4": -0.28}, "direction_of_Al#1's_move": "69° from the c axis", "isotopes_in_r²SCAN": [{"change": "¹⁸O in place of ¹⁶O at O#2", "wavenumber_cm⁻¹": 727, "shift_cm⁻¹": -24.6}], "by_method_cm⁻¹": {"r²SCAN": 751, "HSE06": 752, "PBEsol": 723, "RPBE": 747}, "methods'_range_as_%_of_their_mean": 4.0}, {"r²SCAN_wavenumber_cm⁻¹": 694, "degeneracy": 1, "lies": "19% above the host's phonon bands", "motion": "It mainly stretches O#3–Al#1.", "shares_of_its_kinetic_energy": {"O#3": 0.45, "Al#1": 0.38, "O#5": 0.09, "O#4": 0.03}, "moves_for_a_longest_of_1": {"Al#1": "-0.48 0.47 0.23", "O#3": "0.86 -0.42 -0.29", "O#4": "0.04 -0.03 -0.27", "O#5": "0.04 -0.42 0.12", "O#9": "-0.05 -0.01 0.01"}, "changes_of_bonds_with_those_moves": {"Al#1–O#3": 1.69, "Al#1–O#5": -0.82, "Al#1–O#4": -0.51}, "direction_of_Al#1's_move": "71° from the c axis", "isotopes_in_r²SCAN": [{"change": "¹⁸O in place of ¹⁶O at O#3", "wavenumber_cm⁻¹": 682, "shift_cm⁻¹": -12.3}], "by_method_cm⁻¹": {"r²SCAN": 694, "HSE06": 701, "PBEsol": 666, "RPBE": 693}, "methods'_range_as_%_of_their_mean": 5.1}, {"r²SCAN_wavenumber_cm⁻¹": 679, "degeneracy": 1, "lies": "16% above the host's phonon bands", "shares_of_its_kinetic_energy": {"Al#1": 0.38, "O#4": 0.3, "O#5": 0.24}, "moves_for_a_longest_of_1": {"Al#1": "0.04 0.43 -0.73", "O#2": "0.03 0.00 0.05", "O#3": "-0.11 0.02 0.08", "O#4": "-0.02 -0.02 1.00", "O#5": "0.00 -0.84 0.31", "O#9": "0.12 -0.02 0.03", "O#11": "-0.05 -0.02 0.01"}, "changes_of_bonds_with_those_moves": {"Al#1–O#3": -0.2, "Al#1–O#5": -1.53, "Al#1–O#4": 1.73}, "direction_of_Al#1's_move": "31° from the c axis", "by_method_cm⁻¹": {"r²SCAN": 679, "HSE06": 685, "PBEsol": 652, "RPBE": 679}, "methods'_range_as_%_of_their_mean": 4.9}, {"r²SCAN_wavenumber_cm⁻¹": 659, "degeneracy": 1, "lies": "13% above the host's phonon bands", "motion": "It's mostly a motion of other atoms, with under a tenth of its kinetic energy on Al#1.", "shares_of_its_kinetic_energy": {"O#5": 0.32, "O#4": 0.32, "O#3": 0.22, "O#2": 0.07, "Al#1": 0.04}, "moves_for_a_longest_of_1": {"Al#1": "-0.15 -0.19 -0.14", "O#2": "-0.37 -0.26 -0.16", "O#3": "0.72 -0.33 -0.23", "O#4": "-0.02 0.03 0.99", "O#5": "-0.02 0.96 -0.29"}, "changes_of_bonds_with_those_moves": {"Al#1–O#2": 0.21, "Al#1–O#3": 0.81, "Al#1–O#5": 1.14, "Al#1–O#4": 1.13}}, {"r²SCAN_wavenumber_cm⁻¹": 343, "degeneracy": 1, "lies": "in the gap between the host's phonon bands, from 269 to 379 cm⁻¹", "shares_of_its_kinetic_energy": {"O#2": 0.28, "O#9": 0.18, "Al#1": 0.1, "O#3": 0.09, "O#5": 0.07, "O#4": 0.07}, "moves_for_a_longest_of_1": {"Al#1": "0.40 -0.15 -0.15", "O#2": "-0.55 0.64 0.53", "O#3": "0.12 -0.44 -0.32", "O#4": "0.47 -0.10 -0.12", "O#5": "0.49 -0.11 -0.09", "Ag#6": "0.02 0.01 -0.07", "Zn#7": "0.01 -0.11 0.01", "Zn#8": "-0.05 0.03 -0.04", "O#9": "0.00 0.09 0.79", "O#11": "0.03 0.08 0.07", "O#12": "-0.16 -0.06 0.02"}}, {"r²SCAN_wavenumber_cm⁻¹": 316, "degeneracy": 1, "lies": "in the gap between the host's phonon bands, from 269 to 379 cm⁻¹", "shares_of_its_kinetic_energy": {"Al#1": 0.31, "O#5": 0.13, "O#2": 0.1, "Zn#7": 0.07, "O#3": 0.06, "O#4": 0.06}, "moves_for_a_longest_of_1": {"Al#1": "0.29 0.94 0.15", "O#2": "0.44 0.53 0.23", "O#3": "0.07 0.57 0.09", "O#4": "0.15 0.52 0.14", "O#5": "0.15 0.82 -0.01", "Zn#7": "-0.09 -0.30 0.06", "O#9": "0.02 0.00 0.08", "Zn#10": "-0.09 -0.04 -0.02"}, "direction_of_Al#1's_move": "81° from the c axis"}, {"r²SCAN_wavenumber_cm⁻¹": 309, "degeneracy": 1, "lies": "in the gap between the host's phonon bands, from 269 to 379 cm⁻¹", "shares_of_its_kinetic_energy": {"Al#1": 0.3, "O#4": 0.15, "O#5": 0.1, "Zn#8": 0.07, "O#3": 0.06, "O#2": 0.04}, "moves_for_a_longest_of_1": {"Al#1": "-0.15 0.24 -0.96", "O#2": "-0.21 0.00 -0.42", "O#3": "-0.04 0.13 -0.55", "O#4": "-0.09 0.14 -0.89", "O#5": "-0.08 0.31 -0.65", "Zn#8": "0.20 -0.12 0.19", "O#9": "-0.04 0.04 -0.06", "Zn#10": "0.04 0.02 0.02", "O#12": "-0.03 -0.02 -0.03"}, "direction_of_Al#1's_move": "16° from the c axis"}, {"r²SCAN_wavenumber_cm⁻¹": 287, "degeneracy": 1, "lies": "in the gap between the host's phonon bands, from 269 to 379 cm⁻¹", "shares_of_its_kinetic_energy": {"O#2": 0.31, "Al#1": 0.19, "Zn#10": 0.11, "O#3": 0.09, "O#5": 0.02, "Ag#6": 0.02}, "moves_for_a_longest_of_1": {"Al#1": "-0.57 0.13 0.09", "O#2": "-0.88 0.38 0.29", "O#3": "-0.50 0.15 0.10", "O#4": "-0.19 0.06 0.11", "O#5": "-0.24 0.12 0.04", "Ag#6": "0.09 -0.02 -0.04", "Zn#7": "0.09 -0.01 0.01", "Zn#8": "0.02 -0.01 0.08", "O#9": "-0.05 -0.01 0.24", "Zn#10": "0.29 0.06 0.03", "O#12": "-0.14 -0.04 -0.02"}, "isotopes_in_r²SCAN": [{"change": "¹⁸O in place of ¹⁶O at O#2", "wavenumber_cm⁻¹": 281, "shift_cm⁻¹": -5.7}]}], "light_atoms_in_r²SCAN": [{"atom": "Al#1", "neighbours_Å": {"O#2": 1.755, "O#3": 1.79, "O#5": 1.796, "O#4": 1.796}, "principal_axes": [{"axis": "-0.67 -0.65 -0.36", "force_constant_eV/Å²": 28.0, "own_wavenumber_cm⁻¹": 531, "quartiles_cm⁻¹": [320, 410, 750]}, {"axis": "-0.73 0.67 0.14", "force_constant_eV/Å²": 24.7, "own_wavenumber_cm⁻¹": 499, "quartiles_cm⁻¹": [290, 420, 690]}, {"axis": "-0.15 -0.35 0.92", "force_constant_eV/Å²": 23.5, "own_wavenumber_cm⁻¹": 487, "quartiles_cm⁻¹": [310, 390, 680]}]}], "bonds_by_method_Å": {"mean from Al#1 to O#2, O#3, O#5 and O#4": {"r²SCAN": 1.784, "HSE06": 1.782, "PBEsol": 1.797, "RPBE": 1.786}}, "host_crystal": {"primitive_cell_Å": ["3.2354 0.0000 0.0000", "-1.6177 2.8020 0.0000", "0.0000 0.0000 5.2115"], "supercell_matrices": {"72 sites": [[-1, -3, -1], [1, 3, -1], [3, 0, -1]]}}, "run_times": ["r²SCAN relaxation, force constants and local modes, in VASP, in the small cell (72 atoms): 10,506 s on 16 vCPUs (AMD EPYC).", "HSE06 relaxation and displacements, in VASP, in the small cell (72 atoms): 7,858 s on 32 vCPUs (Intel Xeon).", "PBEsol relaxation and displacements, in VASP, in the small cell (72 atoms): 3,281 s on 16 vCPUs (Intel Xeon).", "RPBE relaxation and displacements, in VASP, in the small cell (72 atoms): 2,967 s on 16 vCPUs (AMD EPYC).", "r²SCAN single point at another spin, in VASP, in the small cell (72 atoms): 390 s on 16 vCPUs (AMD EPYC)."]}